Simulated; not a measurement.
{"formula": "V8MoRu2", "space_group": "C2/m", "property": "plasma frequency and Fermi velocity", "method": {"name": "r²SCAN", "program": "The DFT code and BoltzTraP2 26.3.1", "known_error": "In our tests on 28 metals, its plasma frequencies missed the measured ones by 13% in the median and were mostly too high, most of all in the magnets Fe and FeSn, at 1.7 and 2.6 times the measured."}, "notes": ["BoltzTraP2 interpolated the bands from 9016 irreducible k-points. The sums over the Fermi surface are at 300 K, without spin–orbit coupling. The plasma frequency is Drude's, unscreened. All electrons are taken to have one mean free path λ, which isn't calculated. Correlations that make electrons heavier are left out."], "values": {"plasma_frequency_eV": 4.75, "rms_fermi_velocity_1e5_m_per_s": 4.44, "resistivity_times_mean_free_path_1e-16_ohm_m2": 10.7, "lowest_plasma_frequency_eV": 4.49, "highest_plasma_frequency_eV": 5.01, "resistivity_times_mean_free_path_along_best_axis_1e-16_ohm_m2": 9.99, "resistivity_times_mean_free_path_along_worst_axis_1e-16_ohm_m2": 11.7}, "structure": {"cell": {"a": 12.38, "b": 4.209, "c": 6.537, "beta": 120.22}, "sites": [["V", "4i", 0.0894, 0, 0.4534], ["V", "4i", 0.1818, 0, 0.9116], ["V", "4i", 0.3643, 0, 0.8201], ["V", "4i", 0.4512, 0, 0.2745], ["Mo", "2a", 0, 0, 0], ["Ru", "4i", 0.2747, 0, 0.3657]], "relaxed_in": "r²SCAN", "starting_structure": "a guess, made by putting other elements into another crystal's structure, and relaxing or resizing it with learned potentials"}, "ground_state": {"method": "r²SCAN", "program": "dft", "energy_above_hull_meV_per_atom": 0, "magnetic_order": "none"}, "notes_on_the_results": {"notes": ["The plasma frequency is 5.01 eV along b, 4.72 at 9° from the normal to the bc plane and 4.49 at 9° from c, with a root mean square of 4.75. On their own k-mesh, these sums have 0.59 states per eV and atom at the Fermi level.", "The resistivity times λ is 9.99 × 10⁻¹⁶ Ω m² along b, 10.4 at 3° from the normal to the bc plane and 11.7 at 3° from c, with a harmonic mean of 10.7."]}, "run_times": {"this_property": ["r²SCAN single point with band energies, 18 runs (11 atoms, 288 k-points): from 13 s (bands at 153 k-points) to 37 s (bands at 1,054 k-points) on 16 vCPUs (AMD EPYC), summing to 7.6 min.", "BoltzTraP2, band interpolation and Boltzmann transport, 4 runs (11 atoms, 7 bands): from 4 s (153 irreducible k-points) to 56 s (3,162 irreducible k-points) on 4 vCPUs (Intel Xeon), summing to 73 s.", "BoltzTraP2, band interpolation and Boltzmann transport (11 atoms, 7 bands, 9,016 irreducible k-points): 4.6 min on 32 vCPUs (AMD EPYC).", "Together these used 4.6 vCPU-hours."]}}